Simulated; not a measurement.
{"formula": "Fr2NaYF6", "space_group": "Fm-3m", "property": "Bader charges", "method": {"name": "r²SCAN, with Bader's analysis of the density", "program": "our DFT code", "known_error": "In our tests on over 100 crystals, our DFT code's and VASP's mean charges of an element differed by 0.01 e in the median, and by about 0.3 e at most, in perchlorates, where our DFT code's match a calculation with all the electrons."}, "notes": ["A Bader charge is not an oxidation state: in a salt it's usually smaller, and in an alloy it also counts how the atoms share the space.", "Our own script averages the atoms' charges, and gives any maximum of the density on a bond between two like atoms of a non-metal or metalloid to those atoms.", "The values leave out spin–orbit coupling.", "The remaining notes are on the crystal's structure and ground state.", "Nearly all the compounds of Fr from which the hull is built are copies of like elements' compounds, so a missing competing phase is likelier than usual.", "The gap of a halide in r²SCAN is typically 25 to 35% too narrow, by our tests.", "With spin–orbit coupling a gap in r²SCAN is usually too narrow, so it needn't be nearer the real one than the gap without."], "values": {"mean_charges_e": {"Fr": 0.93, "Na": 0.91, "Y": 2.35, "F": -0.85}, "mean_basin_volumes_Å3": {"Fr": 36.0, "Na": 8.7, "Y": 12.1, "F": 16.4}}, "structure": {"cell": {"a": 9.142}, "sites": [["Fr", "8c", 0.25, 0.25, 0.25], ["Na", "4a", 0, 0, 0], ["Y", "4b", 0.5, 0.5, 0.5], ["F", "24e", 0.2611, 0, 0]], "relaxed_in": "r²SCAN", "starting_structure": "a guess, made by putting other elements into another crystal's structure, with its cell estimated from like compounds, by learned potentials and a fit to DFT's volumes"}, "ground_state": {"method": "r²SCAN", "program": "our DFT code", "energy_above_hull_meV_per_atom": 0, "magnetic_order": "none"}, "run_times": {"this_property": ["Our DFT code, r²SCAN single point with Bader charges (10 atoms, 6×6×6 k-mesh): 20 s on 4 vCPUs (Intel Xeon)."]}}